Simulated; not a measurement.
{"formula": "Sc4Mg3In", "space_group": "I4/mmm", "property": "orbital make-up of the electronic states", "method": {"name": "r²SCAN, with Löwdin's projections of the states", "program": "our DFT code", "known_error": "In our tests on 61 crystals, our DFT code and VASP agreed within 0.05 eV on a centre and 1 point on a share nine times in ten, but another choice of orbitals often changes a share by 10 to 60% of itself, and typically moves a centre by 0.1 eV, or by 0.3 for an early metal's d and 0.7 for a metal's p."}, "notes": ["Our DFT code projects the states on free atoms' orbitals, made orthogonal by Löwdin's method, and our own script averages over energy, so counts and shares are approximate.", "A shell's centre is the mean energy of the middle 80% of its filled states, over all its element's atoms, and its marks are the means around their 10% and 90% points. Its count includes its share of the bonds, so a formally empty shell has one too.", "Energies are from the Fermi level, and states are counted down to −17 eV. A shell may have gaps between its marks, so its centre is a mean and needn't be a level. Weight in a distant band can pull a mark far out, and the centre too.", "Densities of states are of both spins, and are converged to about 5%, except beside narrow peaks and in dips. Those at the Fermi level are averaged over about 0.1 eV, so beside a steep edge they take in its tail.", "The rest of the states lies in shells that aren't named, such as most elements' outer s, or in no orbital, as between the atoms. Most metals' empty p shells aren't projected on, so their neighbours' counts and shares take in part of that weight.", "The d shell of Sc is wide enough to take in part of the neighbours' states, so its weight in the filled states and at the Fermi level can be too high.", "These states are calculated without spin–orbit coupling, which would split In 5p."], "caution": "The crystal's structure or ground state is in some doubt; see the notes after the results.", "structure": {"cell": {"a": 4.999, "c": 14.58}, "sites": [["Sc", "8g", 0, 0.5, 0.1267], ["Mg", "2a", 0, 0, 0], ["Mg", "4e", 0, 0, 0.2478], ["In", "2b", 0, 0, 0.5]], "relaxed_in": "r²SCAN", "starting_structure": "a guess, made by putting other elements into another crystal's structure, and relaxing or resizing it with learned potentials"}, "values": {"filled_shells": {"Sc 3d": {"electrons_per_atom": 2.0, "centre_eV": -1.03, "lower_mark_eV": -3.0, "upper_mark_eV": -0.1}, "In 5s": {"electrons_per_atom": 1.4, "centre_eV": -5.8, "lower_mark_eV": -6.9, "upper_mark_eV": -3.3}, "In 5p": {"electrons_per_atom": 3.2, "centre_eV": -2.03, "lower_mark_eV": -4.0, "upper_mark_eV": -0.7}}, "states_at_the_fermi_level_per_eV_per_atom": 0.69, "mean_states_per_eV_per_atom_in_ranges_from_the_fermi_level": {"−1.5 to 0 eV": 0.79, "−0.3 to 0 eV": 0.98, "0 to 0.3 eV": 0.7, "0 to 1.5 eV": 0.92}, "shares_at_the_fermi_level_percent": {"Sc 3d": 80, "In 5p": 3, "the rest": 16}, "states_at_the_fermi_level_per_eV_per_atom_of_its_element": {"Sc 3d": 1.11, "In 5s": 0.01, "In 5p": 0.17}}, "ground_state": {"method": "r²SCAN", "program": "our DFT code", "energy_above_hull_meV_per_atom": 4, "magnetic_order": "antiferromagnetic"}, "notes_on_the_results": {"notes": ["Within 1.5 eV of the Fermi level the density of states, per eV and atom and averaged over about 0.1 eV, is highest (1.79) at the upper end of that range. Within 1.5 eV of the Fermi level it is lowest (0.40) at +0.50 eV.", "The remaining notes are on the crystal's structure and ground state.", "DFT often gives a metal weak moments that the real one lacks, so this one's may not be real."]}, "run_times": {"this_property": ["Our DFT code, r²SCAN single point with density of states (8 atoms, 8×8×8 k-mesh, 14×14×14 k-mesh for the density of states, spin-polarised): 62 s on 16 vCPUs (AMD EPYC)."]}}